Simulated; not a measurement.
{"formula": "Gd5O4(TeO3)2I3", "space_group": "C2/m", "property": "orbital make-up of the electronic states", "method": {"name": "r²SCAN, with Löwdin's projections of the states", "program": "our DFT code", "known_error": "In our tests on 61 crystals, our DFT code and VASP agreed within 0.05 eV on a centre and 1 point on a share nine times in ten, but another choice of orbitals often changes a share by 10 to 60% of itself, and typically moves a centre by 0.1 eV, or by 0.3 for an early metal's d and 0.7 for a metal's p."}, "notes": ["Our DFT code projects the states on free atoms' orbitals, made orthogonal by Löwdin's method, and our own script averages over energy, so counts and shares are approximate.", "A shell's centre is the mean energy of the middle 80% of its filled states, over all its element's atoms, and its marks are the means around their 10% and 90% points. Its count includes its share of the bonds, so a formally empty shell has one too.", "What a shell has below the lowest energy that is counted, as in the 2s bands of N, O and F, is left out, so its count can be short.", "r²SCAN puts Gd's filled 4f states about 3 eV too high, and its empty ones too low.", "Energies are from the valence-band top, and states are counted down to −12 eV, or −17 for Te 5s. A shell may have gaps between its marks, so its centre is a mean and needn't be a level. Weight in a distant band can pull a mark far out, and the centre too.", "The shares of the highest filled and the lowest empty state are means over any states that are degenerate with them. Those within 0.3 eV can differ, since a flatter band nearby can outweigh that state.", "The rest of the states lies in shells that aren't named, such as most elements' outer s, or in no orbital, as between the atoms. Most metals' empty p shells aren't projected on, so their neighbours' counts and shares take in part of that weight.", "The d shell of Gd is wide enough to take in part of the neighbours' states, so its weight in the filled states can be too high.", "These states are calculated without spin–orbit coupling, which would split Gd 4f, I 5p and Te 5p.", "The remaining notes are on the crystal's structure and ground state.", "The gap in r²SCAN is typically 20 to 30% too narrow, by our tests.", "With spin–orbit coupling a gap in r²SCAN is usually too narrow, so it needn't be nearer the real one than the gap without.", "r²SCAN can choose the wrong magnetic order, or give one to a crystal that really has none."], "caution": "The crystal's structure or ground state is in some doubt; see the notes after the results.", "structure": {"cell": {"a": 12.627, "b": 5.599, "c": 10.915, "beta": 93.04}, "sites": [["Gd", "2a", 0, 0, 0], ["Gd", "4i", 0.2938, 0, 0.0921], ["Gd", "4i", 0.3905, 0, 0.7938], ["Te", "4i", 0.0781, 0, 0.7021], ["I", "2d", 0, 0.5, 0.5], ["I", "4i", 0.1897, 0, 0.3624], ["O", "4i", 0.2154, 0, 0.7693], ["O", "8j", 0.0404, 0.2442, 0.8137], ["O", "8j", 0.1471, 0.2506, 0.0515]], "relaxed_in": "r²SCAN", "starting_structure": "a guess, made by putting other elements into another crystal's structure, and relaxing or resizing it with learned potentials"}, "values": {"filled_shells": {"Gd 5d": {"electrons_per_atom": 1.2, "centre_eV": -3.19, "lower_mark_eV": -6.1, "upper_mark_eV": -1.6}, "Gd 4f": {"electrons_per_atom": 7.1, "centre_eV": -3.35, "lower_mark_eV": -3.6, "upper_mark_eV": -2.7}, "Te 5s": {"electrons_per_atom": 1.3, "centre_eV": -9.11, "lower_mark_eV": -10.5, "upper_mark_eV": -2.0}, "Te 5p": {"electrons_per_atom": 2.0, "centre_eV": -5.08, "lower_mark_eV": -6.5, "upper_mark_eV": -2.1}, "I 5p": {"electrons_per_atom": 5.4, "centre_eV": -1.3, "lower_mark_eV": -2.9, "upper_mark_eV": -0.3}, "O 2p": {"electrons_per_atom": 4.9, "centre_eV": -3.01, "lower_mark_eV": -5.5, "upper_mark_eV": -1.4}}, "shares_within_0.3_eV_of_the_valence_band_top_percent": {"I 5p": 87, "O 2p": 7, "Gd 5d": 2, "Te 5p": 1, "Te 5s": 1, "the rest": 1}, "shares_within_0.3_eV_of_the_conduction_band_bottom_percent": {"Te 5p": 49, "O 2p": 16, "Gd 5d": 10, "Gd 4f": 9, "I 5p": 2, "the rest": 15}, "shares_of_the_highest_filled_state_percent": {"I 5p": 86, "O 2p": 8, "Te 5s": 2, "Gd 5d": 1, "Te 5p": 1, "the rest": 1}, "shares_of_the_lowest_empty_state_percent": {"Te 5p": 54, "O 2p": 17, "Gd 5d": 10, "Gd 4f": 3, "the rest": 16}}, "ground_state": {"method": "r²SCAN", "program": "our DFT code", "energy_above_hull_meV_per_atom": 0, "magnetic_order": "antiferromagnetic", "kind_of_order_is_decided_in_this_method": false}, "notes_on_the_results": {"notes": ["The remaining notes are on the crystal's structure and ground state.", "The magnetic order is undecided, since the lowest states are too close to rank with confidence.", "The ground state's band edges weren't searched for again with spin–orbit coupling, so its gap with that may be too wide."]}, "run_times": {"this_property": ["Our DFT code, r²SCAN single point with density of states (40 atoms, 75 k-points, 500-point k-mesh for the density of states, spin-polarised): 16 min on 16 vCPUs (Intel Xeon)."]}}